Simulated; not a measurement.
{"formula": "Sr2MnN3", "space_group": "P-1", "property": "Bader charges", "method": {"name": "r²SCAN, with Bader's analysis of the density", "program": "our DFT code", "known_error": "In our tests on over 100 crystals, our DFT code's and VASP's mean charges of an element differed by 0.01 e in the median, and by about 0.3 e at most, in perchlorates, where our DFT code's match a calculation with all the electrons."}, "notes": ["Sites are numbered by element in the order of the structure's list, and are given only where an element's atoms differ by 0.05 e or more.", "A Bader charge is not an oxidation state: in a salt it's usually smaller, and in an alloy it also counts how the atoms share the space.", "Our own script averages the atoms' charges, and gives any maximum of the density on a bond between two like atoms of a non-metal or metalloid to those atoms.", "The remaining notes are on the crystal's structure and ground state.", "r²SCAN can choose the wrong magnetic order, or give one to a crystal that really has none."], "caution": "The crystal's structure or ground state is in some doubt; see the notes after the results.", "values": {"mean_charges_e": {"Sr": 1.5, "Mn": 1.44, "N": -1.48}, "charges_of_unlike_sites_e": {"N1": -1.54, "N2": -1.43, "N3": -1.48}, "mean_basin_volumes_Å3": {"Sr": 17.3, "Mn": 8.4, "N": 16.5}}, "structure": {"cell": {"a": 5.662, "b": 5.952, "c": 6.641, "alpha": 73.13, "beta": 68.42, "gamma": 64.2}, "sites": [["Sr", "2i", 0.0807, 0.1885, 0.1619], ["Sr", "2i", 0.3418, 0.5566, 0.301], ["Mn", "2i", 0.3632, 0.0587, 0.6805], ["N", "2i", 0.1488, 0.3604, 0.7368], ["N", "2i", 0.3054, 0.9285, 0.4904], ["N", "2i", 0.3846, 0.8373, 0.9109]], "relaxed_in": "r²SCAN", "starting_structure": "a guess, made by putting other elements into another crystal's structure, and relaxing or resizing it with learned potentials"}, "ground_state": {"method": "r²SCAN", "program": "our DFT code", "energy_above_hull_meV_per_atom": 0, "magnetic_order": "antiferromagnetic"}, "notes_on_the_results": {"notes": ["The remaining notes are on the crystal's structure and ground state.", "Without a U, the gap in r²SCAN of a compound with moments on an open d shell can be several times too narrow."]}, "run_times": {"this_property": ["Our DFT code, r²SCAN single point with Bader charges (12 atoms, 224 k-points, spin-polarised): 60 s on 16 vCPUs (AMD EPYC)."]}}